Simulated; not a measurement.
{"subject": "Diffusion of N along the Σ5 (310)[001] symmetric tilt boundary of W (bcc)", "series": ["Solutes and the host's own atoms diffusing along the Σ5 (310)[001] symmetric tilt boundary of W (bcc), in which the moving element changes", "Diffusion of N along grain boundaries of W (bcc), in which the boundary changes", "Diffusion of N along the Σ5 (310)[001] symmetric tilt boundary of metals, in which the host changes"], "method": "Plane-wave PAW r²SCAN, at a cutoff of 510 eV, with no spin–orbit coupling, zero-point energy, tunnelling or entropy. The periodic cell has 130 sites and one defect, 9.4 Å from its images. Its size is fixed, as are the atoms at its second boundary, 13.3 Å away. The perfect crystal's cell has 128 sites, and meshes that are about as dense. A learned potential proposed the defect's forms and the hops between them, some of several atoms at once, within about 4.5 Å of the boundary. An optimiser of ours then relaxed on r²SCAN's forces the forms that might be lowest, and the forms and saddles of the lowest routes, aiming at 0.03 eV/Å, on 5 k-points and with a Gaussian smearing of 0.25 eV. Those runs had no spin. Hops in which atoms pass from site to site in a ring round the cell were left out. Each relaxed hop was traced from end to end, in steps that move no atom by more than about 1 Å, so a short one may have no points but its ends and its top. No frequencies were calculated. Each energy is a single point on 26 k-points, with a search for lower electronic states, extrapolated from a smearing of 0.15 eV. There the program solves a few k-points and interpolates to the rest, and the search's trials take a coarser mesh. The other methods are such single points on r²SCAN's deciding structures, on 26 k-points, scaled to their own volume of W: PBEsol (480 eV, lengths × 0.9952) and RPBE (480 eV, lengths × 1.0091). Lengths, charges and moments are r²SCAN's. A route is a chain of hops that carries N on without end, at least partly along the named direction, and its migration barrier is its highest point over that defect's lowest form. Each activation energy counts from the lowest state in its own cell, so where the boundary binds the mover it can have a higher one than the crystal and still carry more. An activation energy adds the cost of forming that defect from the lowest state of N in the same cell, with the host's atoms taken from or given to the perfect crystal. N was made to travel only as an interstitial.", "known_errors": "In random cases without a gap, a second search, twice as hard and on another potential, changed the easiest direction's value by 0.03 eV on average (2% of the mean value), and by over 0.1 eV in 4 of 32, and the other direction's by 0.02 eV on average (1% of the mean value), and by over 0.1 eV in 3 of 32. In tests, mostly of metals' grain boundaries, a new search in a cell of about twice the area changed the easiest direction's value by 0.15 eV on average (8% of the mean value), and by over 0.1 eV in 7 of 12, and the other direction's by 0.13 eV on average (6% of the mean value), and by over 0.1 eV in 3 of 11. One ordered boundary or interface at 0 K isn't a real one, which is more disordered and has many routes.", "lab_check": "This sort missed its lab check, of activation energies in metals. Differences between guests in one metal were off by 0.41 eV, or 148% of their measured size. Differences between metals' self-diffusion were off by 0.50 eV, or 54% of their measured size. Most guests' measurements are of the triple product, which includes segregation, and were compared with the route's top over the guest in the perfect crystal. The median of three of our higher-energy boundaries stood for a polycrystal. Each was taken in its easiest direction, though a real polycrystal needs the harder ones too.", "clean_boundary": {"method": "r²SCAN", "crystal": "bcc", "sigma": 5, "disorientation_deg": 36.87, "energy_J_m2": 2.387, "excess_volume_A": 0.31, "work_of_separation_J_m2": 5.77, "roomiest_hole_radius_A": 2.23, "roomiest_hole_radius_in_the_bulk_A": 1.77, "repeat_in_coincidence_cells": 1, "found_by": "A search of 2,115 trials on interatomic potentials, ranked by the learned PET-MAD, varied the grains' slide, the boundary's number of atoms and its repeat, at the crystal's composition. r²SCAN relaxed the lowest candidates, and this is the lowest of those that ended soundly, or the simplest that ties with it."}, "in_the_perfect_crystal": [{"defect": "N on a site", "searched": {"PET-MAD": {"starts": 5, "forms": 1}, "r²SCAN": {"forms": 1}}, "forms": [{"form": "A", "N": {"neighbours_A": {"W": [2.04, 2.14, 2.14, 2.14, 2.15]}, "next_atom_beyond_those_A": 3.46, "Voronoi_volume_A3": 13.1, "from_the_nearest_W_site_A": 1.36, "Bader_charge_e": -1.5}, "over_the_lowest_form_eV": {"r²SCAN": 0.0}}], "lowest_form_over_the_lowest_state_of_N_here_eV": {"r²SCAN": 0.93, "PBEsol": 0.8, "RPBE": 0.73}}, {"defect": "N as an interstitial", "searched": {"PET-MAD": {"starts": 18, "forms": 1, "paths": 9}, "r²SCAN": {"forms": 1, "paths": 1}}, "forms": [{"form": "A", "N": {"neighbours_A": {"W": [1.91, 1.91, 2.21, 2.21, 2.21, 2.21]}, "next_atom_beyond_those_A": 3.56, "Voronoi_volume_A3": 9.4, "Bader_charge_e": -1.66}, "over_the_lowest_form_eV": {"r²SCAN": 0.0}}], "lowest_form_over_the_lowest_state_of_N_here_eV": {"r²SCAN": 0.0, "PBEsol": 0.0, "RPBE": 0.0}, "main_hops": [{"hop": 1, "between_forms": ["A", "A"], "atoms_that_move_A": [["N", 1.59]], "N_at_the_top": {"neighbours_A": {"W": [1.95, 1.95, 1.95, 1.95]}, "next_atom_beyond_those_A": 2.89, "Voronoi_volume_A3": 10.0, "Bader_charge_e": -1.54}, "top_over_its_two_ends_eV": {"r²SCAN": [0.82, 0.82]}, "top_over_the_lowest_form_eV": {"r²SCAN": 0.82}}], "lowest_route_in_any_direction": {"hops_in_a_repeat": 2, "repeat_A": 3.17, "highest_hop": 1, "migration_barrier_eV": {"r²SCAN": 0.82, "PBEsol": 0.76, "RPBE": 0.68}}}], "at_the_boundary": [{"defect": "N on a site", "searched": {"PET-MAD": {"starts": 21, "forms": 6}, "r²SCAN": {"forms": 4}}, "forms": [{"form": "A", "N": {"height_A": 0.83, "neighbours_A": {"W": [2.02, 2.03, 2.06, 2.07]}, "next_atom_beyond_those_A": 3.34, "Voronoi_volume_A3": 14.1, "from_the_nearest_W_site_A": 1.34, "Bader_charge_e": -1.46}, "over_the_lowest_form_eV": {"r²SCAN": 0.0}}], "lowest_form_over_the_lowest_state_of_N_here_eV": {"r²SCAN": 1.62, "PBEsol": 1.61, "RPBE": 1.48}}, {"defect": "N as an interstitial", "searched": {"PET-MAD": {"starts": 84, "forms": 19, "paths": 227}, "r²SCAN": {"forms": 5, "paths": 6, "further_tops_looked_at": 15}}, "forms": [{"form": "A", "N": {"height_A": 0.0, "neighbours_A": {"W": [1.98, 1.98, 2.0, 2.16, 2.16]}, "next_atom_beyond_those_A": 3.23, "Voronoi_volume_A3": 10.8, "Bader_charge_e": -1.54}, "over_the_lowest_form_eV": {"r²SCAN": 0.0}}, {"form": "B", "N": {"height_A": 0.0, "neighbours_A": {"W": [2.15, 2.15, 2.26, 2.26, 2.27, 2.27]}, "next_atom_beyond_those_A": 2.83, "Voronoi_volume_A3": 10.7, "Bader_charge_e": -1.56}, "over_the_lowest_form_eV": {"r²SCAN": 0.1}}, {"form": "C", "N": {"height_A": 0.72, "neighbours_A": {"W": [1.91, 1.92, 2.12, 2.18, 2.37]}, "next_atom_beyond_those_A": 3.26, "Voronoi_volume_A3": 11.8, "Bader_charge_e": -1.53}, "over_the_lowest_form_eV": {"r²SCAN": 0.47}}, {"form": "D", "N": {"height_A": 0.0, "neighbours_A": {"W": [1.95, 1.95, 2.29, 2.3, 2.4, 2.41]}, "next_atom_beyond_those_A": 3.56, "Voronoi_volume_A3": 11.4, "Bader_charge_e": -1.54}, "over_the_lowest_form_eV": {"r²SCAN": 0.47}}, {"form": "E", "N": {"height_A": 1.16, "neighbours_A": {"W": [1.95, 1.95]}, "next_atom_beyond_those_A": 2.18, "Voronoi_volume_A3": 11.2, "Bader_charge_e": -1.54}, "over_the_lowest_form_eV": {"r²SCAN": 1.04}}], "lowest_form_over_the_lowest_state_of_N_here_eV": {"r²SCAN": 0.0, "PBEsol": 0.0, "RPBE": 0.0}, "main_hops": [{"hop": 1, "between_forms": ["B", "D"], "atoms_that_move_A": [["N", 1.56]], "N_at_the_top": {"height_A": 0.01, "neighbours_A": {"W": [1.95, 1.96, 2.19, 2.2]}, "next_atom_beyond_those_A": 2.92, "Voronoi_volume_A3": 11.9, "Bader_charge_e": -1.44}, "top_over_its_two_ends_eV": {"r²SCAN": [0.75, 0.38]}, "top_over_the_lowest_form_eV": {"r²SCAN": 0.85}}, {"hop": 2, "between_forms": ["B", "C"], "atoms_that_move_A": [["N", 1.87]], "N_at_the_top": {"height_A": 0.5, "neighbours_A": {"W": [1.96, 1.96, 2.03, 2.1]}, "next_atom_beyond_those_A": 2.84, "Voronoi_volume_A3": 11.8, "Bader_charge_e": -1.49}, "top_over_its_two_ends_eV": {"r²SCAN": [0.9, 0.53]}, "top_over_the_lowest_form_eV": {"r²SCAN": 1.0}}, {"hop": 3, "between_forms": ["A", "B"], "atoms_that_move_A": [["N", 1.85]], "N_at_the_top": {"height_A": 0.0, "neighbours_A": {"W": [2.02, 2.02, 2.22, 2.22]}, "next_atom_beyond_those_A": 2.65, "Voronoi_volume_A3": 11.3, "Bader_charge_e": -1.45}, "top_over_its_two_ends_eV": {"r²SCAN": [1.1, 1.0]}, "top_over_the_lowest_form_eV": {"r²SCAN": 1.1}}, {"hop": 4, "between_forms": ["B", "C"], "atoms_that_move_A": [["N", 1.62]], "N_at_the_top": {"height_A": 0.3, "neighbours_A": {"W": [1.94, 2.02, 2.19, 2.23]}, "next_atom_beyond_those_A": 2.64, "Voronoi_volume_A3": 11.9, "Bader_charge_e": -1.46}, "top_over_its_two_ends_eV": {"r²SCAN": [1.06, 0.69]}, "top_over_the_lowest_form_eV": {"r²SCAN": 1.16}}, {"hop": 5, "between_forms": ["A", "E"], "atoms_that_move_A": [["N", 1.25]], "N_at_the_top": {"height_A": 0.69, "neighbours_A": {"W": [1.96, 1.99, 2.14, 2.19, 2.41]}, "next_atom_beyond_those_A": 2.68, "Voronoi_volume_A3": 11.4, "Bader_charge_e": -1.5}, "top_over_its_two_ends_eV": {"r²SCAN": [1.17, 0.13]}, "top_over_the_lowest_form_eV": {"r²SCAN": 1.17}}, {"hop": 6, "between_forms": ["D", "E"], "atoms_that_move_A": [["N", 2.53]], "N_at_the_top": {"height_A": 0.74, "neighbours_A": {"W": [1.99, 1.99, 2.25, 2.34, 2.43, 2.52, 2.55]}, "next_atom_beyond_those_A": 3.24, "Voronoi_volume_A3": 10.8, "Bader_charge_e": -1.54}, "top_over_its_two_ends_eV": {"r²SCAN": [0.95, 0.38]}, "top_over_the_lowest_form_eV": {"r²SCAN": 1.42}}], "lowest_route_along_[001]": {"hops_in_a_repeat": 2, "repeat_A": {"[001]": 3.17, "[1-30]": 0.0}, "highest_hop": 4, "migration_barrier_eV": {"r²SCAN": 1.16, "PBEsol": 1.15, "RPBE": 1.1}}, "lowest_route_along_[1-30]": {"hops_in_a_repeat": 4, "repeat_A": {"[001]": 1.58, "[1-30]": 5.01}, "highest_hop": 6, "migration_barrier_eV": {"r²SCAN": 1.42, "PBEsol": 1.36, "RPBE": 1.38}}}], "result": {"in the perfect crystal": {"carried_in_r²SCAN_by": "N as an interstitial", "activation_energy_eV": {"r²SCAN": 0.82, "PBEsol": 0.76, "RPBE": 0.68}}, "along [001]": {"carried_in_r²SCAN_by": "N as an interstitial", "activation_energy_eV": {"r²SCAN": 1.16, "PBEsol": 1.15, "RPBE": 1.1}}, "along [1-30]": {"carried_in_r²SCAN_by": "N as an interstitial", "activation_energy_eV": {"r²SCAN": 1.42, "PBEsol": 1.36, "RPBE": 1.38}}, "segregation_energy_eV_negative_if_bound": {"r²SCAN": -2.39, "PBEsol": -2.38, "RPBE": -2.27}, "easiest_top_over_the_lowest_state_in_the_perfect_crystal_eV": {"r²SCAN": -1.23, "PBEsol": -1.23, "RPBE": -1.17}, "easiest_direction_less_the_perfect_crystal_eV": {"r²SCAN": 0.33, "PBEsol": 0.39, "RPBE": 0.42}, "agreement": "The methods agree on the sign. In r²SCAN, PBEsol and RPBE the activation energy is higher along the boundary. They span 0.09 eV, or 21% of the largest.", "with_the_segregation_energy_counted": {"about": "That difference plus the segregation energy is the change in the activation energy of the flux of N, while it's dilute and in equilibrium with the perfect crystal. A strongly bound one soon fills its sites, and then gains less.", "easiest_direction_less_the_perfect_crystal_eV": {"r²SCAN": -2.05, "PBEsol": -1.99, "RPBE": -1.85}, "agreement": "The methods agree on the sign. In r²SCAN, PBEsol and RPBE that flux has a lower activation energy along the boundary. They span 0.20 eV, or 10% of the largest."}, "log10_rates": {"about": "The common logarithm of (kT/h) exp(−E/kT), per second, with that activation energy as E. The prefactor is assumed, and entropies and correlation are left out, so it may be off by a few powers of ten.", "at_100_C": {"easiest direction": {"r²SCAN": -2.8, "PBEsol": -2.6, "RPBE": -2.0, "spread": 0.8}, "perfect crystal": {"r²SCAN": 1.8, "PBEsol": 2.6, "RPBE": 3.7, "spread": 1.9}}, "at_400_C": {"easiest direction": {"r²SCAN": 4.5, "PBEsol": 4.5, "RPBE": 4.9, "spread": 0.4}, "perfect crystal": {"r²SCAN": 7.0, "PBEsol": 7.5, "RPBE": 8.1, "spread": 1.1}}}}, "structures": {"of": "N as an interstitial, at the boundary, relaxed in r²SCAN", "cell_A": [[7.9225, 5.0106, 0.0], [-7.9225, 5.0106, 0.0], [0.0, 0.0, 26.6772]], "boundary_at_z_A": 13.34, "symbols": "W W W W W W W W W W W W W W W W W W W W W W W W W W W W W W W W W W W W W W W W W W W W W W W W W W W W W W W W W W W W W W W W W W W W W W W W W W W W W W W W W W W W W W W W W W W W W W W W W W W W W W W W W W W W W W W W W W W W W W W W W W W W W W W W W W N", "lowest_form_A": [[-1.58, 9.49, 0.0], [-1.21, 6.52, 1.23], [-1.96, 6.52, 25.45], [1.58, 9.49, 0.0], [1.96, 6.52, 1.23], [1.21, 6.52, 25.45], [3.17, 4.48, 0.0], [3.54, 1.51, 1.23], [2.8, 1.51, 25.45], [4.75, 9.49, 0.0], [5.13, 6.52, 1.23], [4.38, 6.52, 25.45], [7.92, 9.49, 0.0], [8.3, 6.52, 1.23], [7.55, 6.52, 25.45], [-2.88, 8.52, 2.14], [-2.88, 5.5, 3.16], [-1.31, 7.52, 4.16], [-2.9, 9.52, 5.15], [-2.91, 6.51, 6.15], [-1.33, 8.52, 7.16], [-4.51, 5.5, 8.15], [-2.93, 7.5, 9.14], [-1.36, 9.51, 10.18], [-1.39, 6.52, 11.2], [-3.03, 8.48, 12.09], [-3.18, 5.54, 13.36], [-3.38, 8.51, 14.73], [-1.79, 6.48, 15.51], [-1.79, 9.54, 16.56], [-3.4, 7.5, 17.56], [-1.83, 5.5, 18.52], [-1.83, 8.51, 19.53], [-3.43, 6.51, 20.53], [-0.27, 9.52, 21.53], [-1.86, 7.52, 22.52], [-3.46, 5.5, 23.52], [-3.46, 8.52, 24.54], [0.28, 8.52, 2.14], [0.28, 5.5, 3.15], [1.86, 7.52, 4.16], [0.26, 9.52, 5.15], [0.26, 6.51, 6.14], [1.84, 8.52, 7.16], [-1.35, 5.51, 8.15], [0.23, 7.51, 9.14], [1.8, 9.52, 10.15], [1.79, 6.5, 11.13], [0.28, 8.5, 12.1], [0.01, 5.52, 13.33], [-0.3, 8.51, 14.6], [1.36, 6.5, 15.5], [1.35, 9.53, 16.52], [-0.24, 7.5, 17.54], [1.33, 5.51, 18.53], [1.33, 8.52, 19.52], [-0.26, 6.51, 20.53], [2.9, 9.52, 21.53], [1.31, 7.52, 22.51], [-0.29, 5.5, 23.52], [-0.29, 8.52, 24.54], [1.87, 3.51, 2.14], [1.87, 0.49, 3.15], [3.44, 2.51, 4.16], [1.85, 4.51, 5.15], [1.84, 1.5, 6.14], [3.42, 3.5, 7.15], [0.24, 0.49, 8.16], [1.81, 2.49, 9.12], [3.4, 4.53, 10.1], [3.37, 1.45, 11.14], [1.8, 3.49, 11.94], [1.59, 0.52, 13.32], [1.44, 3.47, 14.59], [2.97, 1.45, 15.53], [2.94, 4.53, 16.58], [1.35, 2.49, 17.54], [2.93, 0.49, 18.53], [2.92, 3.5, 19.53], [1.33, 1.5, 20.53], [4.49, 4.51, 21.53], [2.89, 2.51, 22.52], [1.3, 0.49, 23.52], [1.3, 3.51, 24.54], [3.45, 8.52, 2.14], [3.46, 5.5, 3.16], [5.03, 7.52, 4.16], [3.43, 9.52, 5.15], [3.43, 6.51, 6.14], [5.0, 8.52, 7.16], [1.82, 5.51, 8.13], [3.41, 7.51, 9.14], [4.99, 9.52, 10.16], [4.98, 6.5, 11.18], [3.45, 8.51, 12.08], [3.17, 5.82, 13.34], [2.89, 8.5, 14.6], [4.55, 6.5, 15.54], [4.53, 9.52, 16.53], [2.93, 7.51, 17.54], [4.52, 5.51, 18.55], [4.5, 8.52, 19.52], [2.91, 6.51, 20.54], [6.07, 9.52, 21.53], [4.48, 7.52, 22.51], [2.88, 5.5, 23.52], [2.88, 8.52, 24.54], [6.62, 8.52, 2.14], [6.62, 5.5, 3.15], [8.2, 7.52, 4.16], [6.6, 9.52, 5.15], [6.6, 6.51, 6.14], [8.17, 8.51, 7.15], [5.0, 5.51, 8.15], [6.57, 7.5, 9.14], [8.12, 9.54, 10.11], [8.13, 6.48, 11.17], [6.64, 8.51, 12.07], [6.33, 5.52, 13.35], [6.05, 8.5, 14.57], [7.72, 6.52, 15.47], [7.7, 9.52, 16.5], [6.11, 7.51, 17.54], [7.69, 5.51, 18.52], [7.67, 8.52, 19.52], [6.08, 6.51, 20.54], [9.24, 9.52, 21.53], [7.64, 7.52, 22.51], [6.05, 5.5, 23.52], [6.05, 8.52, 24.54], [3.17, 3.82, 13.34]], "top_of_the_easiest_route_A": [[-1.58, 9.49, 0.0], [-1.21, 6.52, 1.23], [-1.96, 6.52, 25.45], [1.58, 9.49, 0.0], [1.96, 6.52, 1.23], [1.21, 6.52, 25.45], [3.17, 4.48, 0.0], [3.54, 1.51, 1.23], [2.8, 1.51, 25.45], [4.75, 9.49, 0.0], [5.13, 6.52, 1.23], [4.38, 6.52, 25.45], [7.92, 9.49, 0.0], [8.3, 6.52, 1.23], [7.55, 6.52, 25.45], [-2.88, 8.53, 2.14], [-2.87, 5.51, 3.16], [-1.29, 7.54, 4.17], [-2.88, 9.54, 5.16], [-2.89, 6.53, 6.16], [-1.3, 8.54, 7.17], [-4.48, 5.54, 8.18], [-2.9, 7.53, 9.16], [-1.31, 9.56, 10.16], [-1.35, 6.52, 11.19], [-2.83, 8.56, 12.11], [-3.16, 5.5, 13.36], [-3.46, 8.5, 14.6], [-1.85, 6.46, 15.5], [-1.86, 9.49, 16.52], [-3.44, 7.47, 17.53], [-1.86, 5.48, 18.51], [-1.87, 8.49, 19.51], [-3.46, 6.49, 20.52], [-0.29, 9.5, 21.52], [-1.88, 7.5, 22.5], [-3.47, 5.49, 23.52], [-3.46, 8.52, 24.54], [0.29, 8.53, 2.15], [0.3, 5.51, 3.16], [1.88, 7.54, 4.17], [0.29, 9.54, 5.16], [0.28, 6.53, 6.15], [1.87, 8.54, 7.17], [-1.32, 5.53, 8.16], [0.27, 7.53, 9.14], [1.86, 9.56, 10.19], [1.85, 6.56, 11.15], [0.27, 8.48, 12.06], [0.01, 5.52, 13.33], [-0.35, 8.44, 14.58], [1.32, 6.44, 15.49], [1.31, 9.47, 16.52], [-0.28, 7.46, 17.53], [1.3, 5.47, 18.51], [1.3, 8.49, 19.51], [-0.29, 6.48, 20.52], [2.88, 9.5, 21.52], [1.29, 7.5, 22.51], [-0.3, 5.49, 23.52], [-0.3, 8.52, 24.54], [1.88, 3.52, 2.14], [1.88, 0.5, 3.16], [3.46, 2.52, 4.17], [1.87, 4.53, 5.16], [1.87, 1.52, 6.16], [3.45, 3.53, 7.17], [0.28, 0.52, 8.17], [1.86, 2.53, 9.16], [3.46, 4.56, 10.13], [3.39, 1.54, 11.23], [1.87, 3.73, 12.0], [1.48, 0.33, 13.49], [1.32, 3.41, 14.53], [2.92, 1.44, 15.52], [2.89, 4.47, 16.5], [1.31, 2.46, 17.51], [2.89, 0.46, 18.51], [2.88, 3.48, 19.51], [1.3, 1.48, 20.52], [4.46, 4.49, 21.52], [2.87, 2.5, 22.51], [1.29, 0.48, 23.52], [1.29, 3.51, 24.53], [3.46, 8.53, 2.14], [3.47, 5.51, 3.16], [5.04, 7.54, 4.17], [3.45, 9.54, 5.16], [3.46, 6.53, 6.15], [5.04, 8.54, 7.17], [1.86, 5.54, 8.15], [3.45, 7.54, 9.15], [5.01, 9.55, 10.17], [5.02, 6.53, 11.19], [3.49, 8.52, 12.11], [3.21, 5.59, 13.36], [2.88, 8.42, 14.62], [4.5, 6.47, 15.53], [4.49, 9.49, 16.52], [2.89, 7.46, 17.54], [4.48, 5.48, 18.52], [4.47, 8.49, 19.51], [2.88, 6.49, 20.52], [6.05, 9.5, 21.52], [4.46, 7.5, 22.51], [2.87, 5.49, 23.52], [2.87, 8.52, 24.53], [6.63, 8.53, 2.14], [6.64, 5.51, 3.16], [8.22, 7.54, 4.17], [6.62, 9.54, 5.16], [6.62, 6.53, 6.15], [8.2, 8.54, 7.16], [5.04, 5.54, 8.15], [6.62, 7.53, 9.15], [8.17, 9.58, 10.12], [8.17, 6.52, 11.18], [6.66, 8.54, 12.08], [6.34, 5.55, 13.33], [6.02, 8.47, 14.57], [7.66, 6.46, 15.52], [7.65, 9.48, 16.5], [6.07, 7.47, 17.53], [7.65, 5.47, 18.52], [7.64, 8.49, 19.51], [6.05, 6.49, 20.52], [9.22, 9.5, 21.52], [7.63, 7.5, 22.51], [6.04, 5.49, 23.52], [6.04, 8.52, 24.53], [-5.66, 7.06, 13.04]]}, "run_times": ["search for forms and paths on the learned potential PET-MAD, 13 runs (128 to 131 atoms): 1 to 612 s each on 8 vCPUs (AMD EPYC, AMD EPYC 9755, Intel Xeon).", "search for forms and paths on the learned potential PET-MAD, 2 runs (130 to 131 atoms): 16 to 1,274 s each on 16 vCPUs (AMD EPYC 9755, Intel Xeon).", "force constants on the learned potential PET-MAD, from which DFT's optimiser starts, 9 runs (130 to 131 atoms): 30 to 77 s each on 8 vCPUs (AMD EPYC, AMD EPYC 9755, Intel Xeon).", "r²SCAN relaxations of forms, paths and saddles in the DFT code, 11 runs (130 to 131 atoms): 13 to 186 s each on one H100.", "r²SCAN single point, with a search for lower electronic states, in the DFT code, 15 runs (128 to 131 atoms): 38 to 66 s each on one H100.", "PBEsol stresses of the perfect crystal, for its lattice, in the DFT code (1 atoms): 4 s on 16 vCPUs (AMD EPYC).", "PBEsol single point, with a search for lower electronic states, in the DFT code, 7 runs (129 to 131 atoms): 16 to 37 s each on one H100.", "RPBE stresses of the perfect crystal, for its lattice, in the DFT code (1 atoms): 5 s on 16 vCPUs (AMD EPYC).", "RPBE single point, with a search for lower electronic states, in the DFT code, 7 runs (129 to 131 atoms): 18 to 35 s each on one H100.", "r²SCAN single point, with a search for lower electronic states, in the DFT code, 2 runs (128 to 130 atoms): 710 to 795 s each on 16 vCPUs (AMD EPYC, Intel Xeon).", "r²SCAN relaxations of forms, paths and saddles in the DFT code, 3 runs (128 to 129 atoms): 402 to 772 s each on 8 vCPUs (AMD EPYC 9755).", "PBEsol single point, with a search for lower electronic states, in the DFT code, 2 runs (128 atoms): 151 to 224 s each on 16 vCPUs (Intel Xeon, Intel Xeon 6975P-C).", "RPBE single point, with a search for lower electronic states, in the DFT code, 2 runs (128 atoms): 161 to 292 s each on 16 vCPUs (Intel Xeon, Intel Xeon 6975P-C)."]}